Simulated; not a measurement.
{"subject": "Segregation of La to the Σ3 (111)[1-10] symmetric tilt boundary of Mo (bcc)", "series": ["Guests at the Σ3 (111)[1-10] symmetric tilt boundary of Mo (bcc), in which the guest changes", "La at the grain boundaries of Mo (bcc), in which the boundary changes", "La at the Σ3 (111)[1-10] symmetric tilt boundary of bcc metals, in which the host changes"], "method": "Plane-wave PAW r²SCAN, at a cutoff of 450 eV, with no spin–orbit coupling, zero-point energy or entropy. The periodic cell has 120 sites and one guest for every 0.69 nm² of the boundary, 8.9 Å from its images. Its size is fixed, and its second boundary, whose atoms are held, is 13.9 Å away. The learned potential PET-MAD proposed forms at the boundary from 24 starts. r²SCAN relaxed 6 of those forms, mostly the likeliest to be lowest. The perfect crystal, in a cell of 128 sites, was searched likewise. The starts had the guest both on sites and in holes, and an atom that it replaces goes to the perfect crystal. The boundary has more symmetry than the whole cell, so some of the forms that were relaxed may be near copies. Only the lowest of any that match is listed. A guest beside a vacancy wasn't tried, and a large one may lie lower there. Relaxations ran to 0.015 eV/Å, looser than the program's default, on 6 k-points with a Gaussian smearing of 0.25 eV. Each energy is a single point on 30 k-points, at a smearing of 0.15 eV, with a search for lower electronic states, extrapolated to no smearing. In those the program solves a few k-points and interpolates to the rest, which isn't its default, and the search's trials take a coarser mesh. The other cells' meshes are about as dense. The other methods are such single points on r²SCAN's lowest structures, scaled to their own volume of Mo: PBEsol (300 eV, lengths × 0.9932) and RPBE (300 eV, lengths × 1.008). Neighbours are an element's atoms up to 1.25 times as far as its nearest. A segregation energy is a form's energy less that of the guest's lowest form in the perfect crystal, so a negative one means that the boundary binds it. Whether the guest would dissolve or precipitate isn't tested.", "known_errors": "In our tests on 14 cases in metals, twice the area moved the lowest segregation energy by 0.04 eV on average (6% of the mean size, and at most 0.20 eV), and the change in the work of separation by 0.05 eV on average (5% of the mean size, and at most 0.39 eV). Harder searches on other potentials found a form over 0.05 eV lower, in the bulk or at the boundary, in none of 40 random cases, and on the faces in 1 of 40.", "lab_check": "This sort missed its lab check, of segregation energies in metals. Differences between guests' enthalpies in one metal were off by 0.43 eV, or 139% of their measured size. The median of three of our higher-energy boundaries stood for a polycrystal. Ours is the lowest site's energy at 0 K, while a measurement is made hot, and averages over many sites.", "clean_boundary": {"method": "r²SCAN", "crystal": "bcc", "sigma": 3, "disorientation_deg": 60.0, "energy_J_m2": 2.026, "excess_volume_A": 0.26, "work_of_separation_J_m2": 4.41, "roomiest_hole_radius_A": 2.1, "roomiest_hole_radius_in_the_bulk_A": 1.76, "repeat_in_coincidence_cells": 1, "found_by": "A search of 2,861 trials on interatomic potentials, ranked by the learned PET-MAD, varied the grains' slide, the boundary's number of atoms and its repeat, at the crystal's composition. r²SCAN relaxed the lowest candidates, and this is the lowest of those that ended soundly, or the simplest that ties with it. Another form lies within 3% of its energy."}, "in_the_perfect_crystal": [{"form": "in place of Mo", "r²SCAN": {"site_without_the_guest": {"neighbours": "14 Mo at a mean 2.91 Å", "Voronoi_volume_A3": 15.6}, "guest_to_neighbours_A": {"Mo": [2.79, 2.79, 2.79, 2.79, 2.79, 2.79, 2.79, 2.79, 3.23, 3.23, 3.23, 3.23, 3.23, 3.23]}, "guest_Voronoi_volume_A3": 16.8, "largest_move_of_the_host_A": 0.08, "guest_Bader_charge_e": 0.42}}], "at_the_boundary": [{"form": "in place of Mo, 1.9 Å from the plane", "r²SCAN": {"site_without_the_guest": {"neighbours": "13 Mo at a mean 2.94 Å", "Voronoi_volume_A3": 17.0}, "guest_off_that_site_A": 0.59, "guest_to_neighbours_A": {"Mo": [2.72, 2.74, 2.75, 2.99, 3.03, 3.04, 3.07, 3.09, 3.09, 3.37, 3.39]}, "guest_Voronoi_volume_A3": 19.4, "largest_move_of_the_host_A": 0.22, "guest_Bader_charge_e": 0.75, "segregation_energy_eV": -2.06}}, {"form": "in place of Mo, on the plane (the roomiest site)", "r²SCAN": {"site_without_the_guest": {"neighbours": "14 Mo at a mean 3.00 Å", "Voronoi_volume_A3": 18.1}, "guest_to_neighbours_A": {"Mo": [2.86, 2.87, 2.95, 2.97, 2.97, 2.97, 3.03, 3.03, 3.23, 3.24, 3.29, 3.31, 3.37, 3.38]}, "guest_Voronoi_volume_A3": 20.3, "largest_move_of_the_host_A": 0.14, "guest_Bader_charge_e": 0.79, "segregation_energy_eV": -1.66}}, {"form": "on a site of Mo, whose atom it has pushed into a hole, on the plane", "r²SCAN": {"site_without_the_guest": {"neighbours": "14 Mo at a mean 3.00 Å", "Voronoi_volume_A3": 18.1}, "guest_to_neighbours_A": {"Mo": [2.76, 2.83, 2.9, 2.97, 3.01, 3.05, 3.07, 3.08, 3.12, 3.22, 3.27, 3.29, 3.33]}, "guest_Voronoi_volume_A3": 19.9, "largest_move_of_the_host_but_for_the_pushed_atom_A": 0.53, "guest_Bader_charge_e": 0.79, "segregation_energy_eV": -0.65}}, {"form": "in place of Mo, 1.2 Å from the plane (the tightest site)", "r²SCAN": {"site_without_the_guest": {"neighbours": "10 Mo at a mean 2.77 Å", "Voronoi_volume_A3": 15.4}, "guest_to_neighbours_A": {"Mo": [2.43, 2.77, 2.78, 2.81, 2.87, 2.88, 2.98]}, "guest_Voronoi_volume_A3": 18.0, "largest_move_of_the_host_A": 0.21, "guest_Bader_charge_e": 0.32, "segregation_energy_eV": -0.31}}], "lowest_form": {"segregation_energy_eV": {"r²SCAN": -2.06, "PBEsol": -1.84, "RPBE": -1.9}, "agreement": "The methods agree on the sign. In r²SCAN, PBEsol and RPBE the boundary binds the guest. They span 0.22 eV, or 11% of the largest."}, "cohesion": {"method": "The cell is parted at the weakest cut that was found for the clean boundary (others may be as weak) by 13 Å of vacuum, with a dipole correction, and relaxed. The change in the work of separation is the guest's energy on the faces less that in its lowest form at the boundary (Rice and Wang's measure), so a positive one strengthens it and a negative one embrittles it. This is ideal brittle parting, with no plasticity, and it matters only as far as the guest gathers there. r²SCAN relaxed 4 of the potential's forms on the faces.", "lab_check": "This sort passed its lab check, of the sign of a guest's effect on cohesion in metals. Most of those measurements are loose, and the size of the change is unchecked.", "with_the_guest_in_its_lowest_form_on_or_just_under_either_face": {"form": "in place of Mo, 0.9 Å beyond the outermost plane of a face", "r²SCAN": {"site_without_the_guest": {"neighbours": "7 Mo at a mean 2.76 Å"}, "guest_off_that_site_A": 0.86, "guest_to_neighbours_A": {"Mo": [3.09, 3.09, 3.09, 3.26, 3.45, 3.45, 3.45]}, "largest_move_of_the_host_A": 0.08, "guest_Bader_charge_e": 1.22, "change_in_work_function_eV": -0.96, "segregation_energy_eV": -5.44}, "change_in_work_of_separation_eV_per_guest": {"r²SCAN": -3.38, "PBEsol": -3.13, "RPBE": -3.14}, "at_this_coverage": {"r²SCAN": {"J_m2": -0.79, "percent_of_the_clean_work": -17.9}}, "agreement": "The methods agree on the sign. In r²SCAN, PBEsol and RPBE it lowers the work of separation of the boundary. They span 0.25 eV, or 7% of the largest."}, "with_the_guest_left_where_that_cut_finds_it": {"form": "in place of Mo, in the outermost plane of a face", "r²SCAN": {"site_without_the_guest": {"neighbours": "10 Mo at a mean 2.79 Å"}, "guest_off_that_site_A": 0.85, "guest_to_neighbours_A": {"Mo": [3.07, 3.07, 3.08, 3.08, 3.09, 3.09, 3.48, 3.58, 3.58, 3.58]}, "largest_move_of_the_host_A": 0.52, "guest_Bader_charge_e": 0.96, "change_in_work_function_eV": -0.6, "segregation_energy_eV": -3.26}, "change_in_work_of_separation_eV_per_guest": {"r²SCAN": -1.2, "PBEsol": -1.06, "RPBE": -1.17}, "at_this_coverage": {"r²SCAN": {"J_m2": -0.28, "percent_of_the_clean_work": -6.3}}, "agreement": "The methods agree on the sign. In r²SCAN, PBEsol and RPBE it lowers the work of this parting, which isn't the easiest. They span 0.14 eV, or 12% of the largest."}}, "structure": {"about": "The lowest form at the boundary, relaxed in r²SCAN, in Å, from the guest outwards. The boundary is normal to z.", "cell": [[8.912, 0.0, 0.0], [4.456, 7.718, 0.0], [0.0, 0.0, 27.811]], "atoms": "La 0.00 0.00 0.00; Mo 2.36 -1.35 0.09; Mo -2.38 -1.35 0.11; Mo -0.01 2.75 0.12; Mo -2.31 1.29 1.40; Mo 2.36 1.28 1.41; Mo -0.01 -2.61 -1.57; Mo 2.27 1.35 -1.57; Mo -2.29 1.34 -1.58; Mo 0.03 -2.75 1.41; Mo 0.06 -0.13 3.37; Mo -0.02 0.04 -3.39; Mo 0.06 2.41 2.59; Mo 2.19 -1.24 -2.50; Mo -2.22 -1.25 -2.50; Mo -0.01 2.59 -2.49; Mo -2.12 -1.40 2.58; Mo 2.23 -1.39 2.57; Mo 2.19 -3.85 -0.65; Mo -2.21 -3.85 -0.64; Mo 4.45 0.05 -0.66; Mo -2.17 1.15 4.24; Mo 2.30 1.15 4.24; Mo -0.02 -2.53 -4.28; Mo 2.21 1.33 -4.28; Mo -2.25 1.33 -4.28; Mo 0.06 -2.73 4.24; Mo 4.45 2.58 0.12; Mo -4.44 -2.62 1.23; Mo -4.47 -2.55 -1.62; Mo -2.16 3.73 3.30; Mo 2.27 3.73 3.30; Mo -4.40 -0.15 3.29; Mo 2.22 -3.82 -3.40; Mo -2.25 -3.82 -3.39; Mo 4.44 0.03 -3.40; Mo 0.06 2.44 5.16; Mo 4.44 2.61 -2.49; Mo 4.51 2.44 2.57; Mo -2.17 -1.43 5.16; Mo 2.21 -1.24 -5.20; Mo -2.25 -1.24 -5.20; Mo 2.29 -1.43 5.15; Mo -0.02 2.63 -5.20; Mo 0.07 -0.15 6.04; Mo -0.02 0.05 -6.08; Mo -4.40 -2.71 4.16; Mo -4.48 -2.53 -4.28; Mo 4.52 2.43 5.15; Mo 4.44 2.62 -5.20; Mo -2.16 1.13 6.94; Mo 2.30 1.13 6.94; Mo -2.15 3.72 6.03; Mo 2.28 3.72 6.04; Mo -0.02 -2.52 -7.02; Mo 0.07 -2.73 6.94; Mo -4.39 -0.17 6.03; Mo 2.20 1.34 -7.02; Mo -2.25 1.34 -7.02; Mo 2.21 -3.80 -6.10; Mo -2.25 -3.80 -6.10; Mo 4.43 0.05 -6.10; Mo 0.07 2.41 7.86; Mo -2.16 -1.44 7.85; Mo 2.20 -1.22 -7.91; Mo 2.30 -1.44 7.85; Mo -2.25 -1.22 -7.91; Mo -0.03 2.63 -7.92; Mo -4.39 -2.73 6.94; Mo -4.48 -2.52 -7.02; Mo 0.07 -0.17 8.76; Mo -0.02 0.06 -8.81; Mo 4.53 2.41 7.85; Mo 4.43 2.64 -7.92; Mo -2.16 3.69 8.76; Mo 2.30 3.69 8.76; Mo -4.38 -0.17 8.76; Mo 2.20 -3.80 -8.81; Mo -2.25 -3.80 -8.81; Mo 4.43 0.06 -8.81; Mo -2.16 1.11 9.68; Mo 2.30 1.11 9.68; Mo -0.03 -2.50 -9.73; Mo 0.07 -2.75 9.67; Mo 2.20 1.36 -9.73; Mo -2.26 1.36 -9.73; Mo 0.08 2.40 10.58; Mo -2.15 -1.46 10.58; Mo 2.30 -1.46 10.58; Mo 2.20 -1.22 -10.67; Mo -4.38 -2.75 9.67; Mo -2.26 -1.22 -10.67; Mo -0.03 2.64 -10.67; Mo -4.49 -2.50 -9.73; Mo -0.03 0.08 -11.37; Mo 0.07 -0.17 11.46; Mo 4.53 2.40 10.58; Mo 4.43 2.64 -10.67; Mo 2.20 -3.78 -11.37; Mo -2.26 -3.78 -11.37; Mo 4.42 0.08 -11.37; Mo -2.15 3.69 11.46; Mo 2.30 3.69 11.46; Mo -4.38 -0.18 11.46; Mo -2.15 1.10 12.39; Mo 2.31 1.10 12.39; Mo 0.08 -2.76 12.39; Mo -2.20 1.23 -12.58; Mo 2.25 1.23 -12.58; Mo 0.03 -2.63 -12.58; Mo -4.38 -2.76 12.39; Mo 0.08 2.39 13.32; Mo -2.15 -1.47 13.32; Mo -4.43 -2.63 -12.58; Mo 2.31 -1.47 13.32; Mo 0.08 -0.19 -13.79; Mo 4.53 2.39 13.32; Mo -2.15 3.67 -13.79; Mo 2.31 3.67 -13.79; Mo -4.37 -0.19 -13.79"}, "run_times": ["relaxations with the learned potential PET-MAD, which propose the guest's sites, 3 runs (120 to 128 atoms): 87 to 136 s each on 16 vCPUs (AMD EPYC, Intel Xeon).", "r²SCAN relaxation, 14 runs (120 to 129 atoms): 177 to 4,428 s each on 8 vCPUs (AMD EPYC, Intel Xeon, Intel Xeon 6975P-C).", "r²SCAN single point, with a search for lower electronic states, in the DFT code, 2 runs (128 atoms): 340 to 345 s each on 16 vCPUs (AMD EPYC).", "PBEsol stresses of the perfect crystal, for its lattice, in the DFT code (1 atoms): 5 s on 16 vCPUs (AMD EPYC).", "PBEsol single point, with a search for lower electronic states, in the DFT code, 2 runs (128 atoms): 144 to 184 s each on 16 vCPUs (AMD EPYC).", "RPBE stresses of the perfect crystal, for its lattice, in the DFT code (1 atoms): 4 s on 16 vCPUs (AMD EPYC).", "RPBE single point, with a search for lower electronic states, in the DFT code, 3 runs (120 to 128 atoms): 100 to 380 s each on 16 vCPUs (AMD EPYC, Intel Xeon 6975P-C).", "r²SCAN single point, with a search for lower electronic states, in the DFT code, 2 runs (120 atoms): 47 to 62 s each on one H200.", "r²SCAN single point, with a search for lower electronic states, in the DFT code, 8 runs (120 to 121 atoms): 41 to 71 s each on one H100.", "PBEsol single point, with a search for lower electronic states, in the DFT code, 3 runs (120 atoms): 27 to 31 s each on one H100.", "PBEsol single point, with a search for lower electronic states, in the DFT code, 2 runs (120 atoms): 24 s each on one H200.", "RPBE single point, with a search for lower electronic states, in the DFT code (120 atoms): 23 s on one H200.", "r²SCAN relaxation, in which at least one calculation stopped for want of memory, 7 runs: 527 to 1,318 s each on 8 vCPUs (AMD EPYC, AMD EPYC 9755, Intel Xeon).", "r²SCAN relaxation (120 atoms): 19 s on one H200.", "r²SCAN relaxation, 6 runs (120 to 121 atoms): 16 to 26 s each on one H100.", "RPBE single point, with a search for lower electronic states, in the DFT code, 3 runs (120 atoms): 25 to 27 s each on one H100."]}